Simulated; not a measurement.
{"material": "Pbam Ca₂SnO₄(010) on I4₁/a NbO₂(100)", "family": "junctions of semiconductors and insulators", "design": {"substrate": "NbO2", "film": "Ca2SnO4", "fit": 1}, "method": "One abrupt interface between two stoichiometric slabs in vacuum, at 0 K, with the film strained to the substrate. Indices are on the axes of each space group's standard setting. Each crystal was relaxed beforehand in r²SCAN+rVV10 in VASP. The learned potential PET-MAD ranked its faces and endings, and with D3 chose the arrangement, and but for magnetic metals and some other magnets set the film's thinning and inner displacements and each slab's far face, which DFT holds as they are. r²SCAN+rVV10 in our DFT code (PAW, 480 eV, dipole correction) relaxed up to 6 Å on each side of the interface, and the same atoms of each slab alone, for up to three pairs of endings. The values are those of the pair with the highest work of separation less the cost of its two cuts, which is the potential's less what the bare slabs gain in DFT. Band edges are those of the unstrained bulk crystals in HSE06, plus any spin–orbit shift from r²SCAN in VASP, lined up by the atoms' potentials in each slab's middle, and followed to the interface along any field there.", "check_against_measurements": {"summary": "The valence offsets were compared with published measurements on 103 pairs, whatever face was measured, and the conduction offsets on 40, many of them derived from measured gaps. They were 0.91 and 0.93 eV off (root mean square). Half of the valence offsets were within 0.38 eV, but 19 missed by over 1 eV, and the worst by 3.9 eV. Sorted afterwards, those with a face that is said to be made neutral by a partly filled plane, or with a warning of a field, did no better than predicting no change, and those with a gap of over 6 eV were about 1.2 eV off. The work and the dipole are unchecked. About a fifth of the library was added after this comparison: most of its magnets, ordered alloys and semimetals, every crystal of over 24 atoms, and those with Pr, Nd or a noble gas.", "properties": {"valence offset": {"bar": "missed, with a mean error in a change of 0.92 eV, against a bar of 0.35 and 1.76 for predicting no change", "least_change_taken_as_resolved": "0.95 eV"}, "conduction offset": {"bar": "missed, with a mean error in a change of 0.70 eV, against a bar of 0.35 and 1.42 for predicting no change", "least_change_taken_as_resolved": "0.95 eV"}}}, "known_limit": "Our DFT code often warns that a k-mesh, which is shifted off Γ, lacks the crystal's symmetry. For 107 bulk crystals with that warning, the HSE06 gaps were within 0.1 eV of VASP's. Its effect on the slabs is untested.", "warnings": ["Only those faces of NbO₂ that have small cells were tried, so it may have one of lower energy.", "Nothing tests how far the two crystals would react in time, or whether this interface could be grown. Other faces, endings or oxygen contents can give very different values."], "caution": "Some of these results are doubtful; see the notes after them.", "substrate": {"formula": "NbO2", "space_group": "I4_1/a", "lattice_lengths_A": [13.685, 13.685, 5.986], "face": "(100)", "cells_in_the_ending": 1, "outer_planes_before_relaxing": "O₄, Nb₈O₈ at 1.5 Å, O₄ at 3.0 Å", "on_the_relaxed_bare_face": "each element's outermost atom lies at a depth of 0.0 Å for O and 1.1 Å for Nb", "hse06_gap_eV": 1.52, "r2scan_rvv10_gap_without_spin_orbit_coupling_eV": 0.72, "spin_orbit_coupling_included": true, "bare_ionisation_energy_eV": 4.89, "bare_electron_affinity_eV": 3.37}, "film": {"formula": "Ca2SnO4", "space_group": "Pbam", "lattice_lengths_A": [5.748, 9.68, 3.268], "face": "(010)", "cells_in_the_ending": 1, "outer_planes_before_relaxing": "CaO, O at 1.4 Å, Sn at 1.9 Å, O at 2.3 Å", "on_the_relaxed_bare_face": "each element's outermost atom lies at a depth of 0.0 Å for O, 0.3 Å for Ca and 1.6 Å for Sn", "note": "The lattice lengths are the unstrained crystal's, and the bare levels the strained film's.", "hse06_gap_eV": 4.47, "r2scan_rvv10_gap_without_spin_orbit_coupling_eV": 3.46, "spin_orbit_coupling_included": true, "bare_ionisation_energy_eV": 6.35, "bare_electron_affinity_eV": 1.88}, "fit": "4 cells of Ca₂SnO₄(010) on 1 of NbO₂(100), with [100] along [001], in 81.9 Å² and 304 atoms; the film is strained by +4.7% and +4.1% in the plane and −3.7% along its normal", "values": {"valence_offset_eV": -3.58, "conduction_offset_eV": -0.62, "work_of_separation_J_per_m2": 1.92, "shortest_distance_across_A": 1.94, "interface_dipole_eV": -2.11, "alignment": "staggered (type II), with the lower conduction edge in Ca₂SnO₄ and the higher valence edge in NbO₂"}, "standard_errors": {"valence_offset_eV": 0.07, "conduction_offset_eV": 0.07, "interface_dipole_eV": 0.07}, "definitions": {"valence_offset_eV": "The film's valence edge less the substrate's.", "conduction_offset_eV": "The film's conduction edge less the substrate's.", "work_of_separation_J_per_m2": "The energy to part the interface into two relaxed slabs, with the film still strained.", "shortest_distance_across_A": "The shortest distance between an atom of the substrate and one of the film.", "interface_dipole_eV": "How far joining raises the film's levels against the substrate's, from where a common vacuum level puts them.", "standard_errors": "Rough allowances for tied endings, a field in a slab, charge in r²SCAN's bands or a semimetal's gap on the k-mesh. They aren't statistical, and leave out the method's own error."}, "search": ["the learned potential PET-MAD, with D3's dispersion, relaxed 48 placings of 6 pairs of endings, and has a work of separation of 2.11 J/m² for this one", "NbO₂ ends, before relaxing and in one cell of its face, in O₄, Nb₈O₈ at 1.5 Å, O₄ at 3.0 Å", "Ca₂SnO₄ ends, before relaxing and in one cell of its face, in CaO, O at 1.4 Å, Sn at 1.9 Å, O at 2.3 Å"], "other_endings": ["in the same DFT with NbO₂ ending in another arrangement of the same planes, which ranks 0.11 J/m² behind: valence offset −3.02 eV, conduction offset −0.07 eV, dipole −1.57 eV and work of separation 1.79 J/m², with a bare ionisation energy of 4.90 eV for NbO₂ and O–Nb nearest across (its joined cell's furthest atom, of O, moved 2.83 Å; less sure, for a field in a slab, next to no gap in the joined cell, states deep in a bare slab's gap, a rearranged joined cell and the start of a reaction or of mixing)", "in the same DFT with Ca₂SnO₄ ending in CaO, CaO at 1.3 Å, O at 2.6 Å, which ranks 0.49 J/m² behind: valence offset −3.38 eV, conduction offset −0.42 eV, dipole −2.12 eV and work of separation 1.51 J/m², with a bare ionisation energy of 6.15 eV for Ca₂SnO₄ and O–Nb nearest across (its joined cell's furthest atom, of O, moved 1.04 Å; less sure, for a field in a slab, next to no gap in the joined cell and states deep in a bare slab's gap)"], "bonding": "shortest distance across 1.94 Å (O–Nb, the film's atom first); contacts within 1.17 times their covalent radii and 0.7 Å of both atoms' shortest: O–Nb 4.9 per nm² at 1.94–2.13 Å, Ca–O 14.6 per nm² at 2.34–2.49 Å", "structure": {"cell_A": [[5.986, 0.0, 0.0], [0.0, 13.685, 0.0], [0.0, 0.0, 60.48]], "symbols": "O O O O Nb Nb O O O O Nb Nb O O Nb Nb O O Nb Nb O O O O O O O O Nb Nb O O Nb Nb O O Nb Nb O O O O Nb Nb O O O O O O O O Nb Nb O O O O Nb Nb O O Nb Nb O O Nb Nb O O O O O O O O Nb Nb Nb Nb O O O O Nb Nb O O O O Nb Nb O O O O O O O O Nb Nb O O O O Nb Nb O O Nb Nb O O Nb Nb O O O O O O O O Nb Nb O O Nb Nb O O Nb Nb O O O O Nb Nb O O O O O O O O Nb Nb O O O O Nb Nb O O Nb Nb O O Nb Nb O O O O O O O O Nb Nb O O Nb Nb O O Nb Nb O O O O Nb Nb O O O O O Ca O Sn O Ca O O Ca O Sn O Ca O O Ca O Sn O Ca O O Ca O Sn O Ca O O Ca O Sn O Ca O O Ca O Sn O Ca O O Ca O Sn O Ca O O Ca O Sn O Ca O O Ca O Sn O Ca O O Ca O Sn O Ca O O Ca O Sn O Ca O O Ca O Sn O Ca O O Ca O Sn O Ca O O Ca O Sn O Ca O O Ca O Sn O Ca O O Ca O Sn O Ca O", "substrate_atoms": 192, "positions_from_the_learned_potential_A": [[5.23, 12.0, 7.77], [5.25, 5.16, 7.77], [2.25, 12.0, 7.81], [2.23, 5.16, 7.81], [2.05, 1.74, 9.27], [2.44, 8.58, 9.26], [3.79, 7.15, 8.83], [0.7, 0.31, 8.83], [0.7, 3.18, 8.86], [3.79, 10.02, 8.86], [0.72, 11.84, 8.93], [3.76, 5.0, 8.93], [3.76, 3.04, 8.96], [0.72, 9.89, 8.96], [3.75, 12.17, 8.99], [0.73, 5.33, 8.99], [0.7, 7.28, 8.93], [3.78, 0.44, 8.93], [5.09, 8.58, 9.45], [5.39, 1.74, 9.44], [2.24, 12.02, 10.4], [2.25, 5.17, 10.4], [5.24, 11.98, 10.39], [5.23, 5.14, 10.39], [2.51, 1.6, 11.06], [1.98, 8.46, 11.06], [5.17, 1.68, 11.25], [5.3, 8.52, 11.25], [2.45, 5.07, 12.45], [2.04, 11.92, 12.45], [0.72, 6.39, 12.49], [3.77, 13.23, 12.49], [3.63, 1.47, 12.66], [0.86, 8.32, 12.66], [3.72, 10.56, 12.43], [0.76, 3.72, 12.44], [0.95, 1.76, 12.48], [3.54, 8.6, 12.48], [0.71, 10.39, 12.48], [3.78, 3.54, 12.48], [3.84, 6.62, 12.49], [0.64, 13.47, 12.49], [5.36, 11.9, 12.66], [5.11, 5.06, 12.66], [5.22, 1.72, 13.89], [5.25, 8.56, 13.89], [2.31, 1.71, 14.08], [2.18, 8.55, 14.08], [2.18, 5.14, 14.42], [2.31, 11.98, 14.42], [5.25, 5.13, 14.6], [5.22, 11.97, 14.6], [5.08, 8.56, 15.81], [5.39, 1.72, 15.81], [0.68, 0.17, 15.95], [3.81, 7.01, 15.95], [3.79, 10.09, 15.96], [0.7, 3.25, 15.96], [3.56, 5.0, 15.96], [0.93, 11.84, 15.96], [0.74, 9.93, 15.96], [3.75, 3.09, 15.96], [0.9, 5.28, 15.96], [3.59, 12.12, 15.96], [3.76, 0.36, 15.96], [0.73, 7.2, 15.96], [2.07, 1.71, 16.09], [2.42, 8.55, 16.09], [5.25, 5.13, 17.34], [5.23, 11.97, 17.34], [2.19, 5.13, 17.49], [2.3, 11.98, 17.49], [5.29, 8.55, 17.84], [5.19, 1.71, 17.84], [2.24, 8.56, 18.0], [2.25, 1.71, 18.0], [5.42, 11.97, 19.25], [5.06, 5.13, 19.25], [0.59, 8.4, 19.37], [3.89, 1.56, 19.37], [3.73, 13.33, 19.37], [0.76, 6.49, 19.37], [0.76, 3.75, 19.38], [3.73, 10.6, 19.38], [3.92, 8.68, 19.38], [0.57, 1.84, 19.38], [3.69, 3.6, 19.38], [0.8, 10.44, 19.38], [0.81, 13.52, 19.39], [3.68, 6.67, 19.39], [2.4, 5.13, 19.53], [2.09, 11.97, 19.53], [2.23, 8.56, 20.73], [2.26, 1.72, 20.73], [5.3, 8.55, 20.92], [5.17, 1.71, 20.92], [5.17, 11.98, 21.26], [5.3, 5.14, 21.26], [2.26, 11.97, 21.45], [2.23, 5.13, 21.45], [2.09, 1.72, 22.65], [2.4, 8.56, 22.65], [3.68, 7.01, 22.8], [0.81, 0.17, 22.8], [0.8, 3.25, 22.8], [3.69, 10.09, 22.8], [0.57, 11.84, 22.8], [3.92, 5.0, 22.8], [3.73, 3.09, 22.8], [0.76, 9.93, 22.8], [3.89, 12.12, 22.81], [0.59, 5.28, 22.81], [0.76, 7.2, 22.81], [3.73, 0.36, 22.81], [5.06, 8.55, 22.93], [5.42, 1.71, 22.93], [2.25, 11.97, 24.18], [2.24, 5.13, 24.18], [5.19, 11.98, 24.34], [5.29, 5.13, 24.34], [2.3, 1.71, 24.69], [2.19, 8.55, 24.69], [5.23, 1.71, 24.84], [5.25, 8.56, 24.84], [2.42, 5.13, 26.09], [2.07, 11.97, 26.09], [0.73, 6.49, 26.22], [3.76, 13.33, 26.22], [3.59, 1.56, 26.22], [0.9, 8.4, 26.22], [3.75, 10.6, 26.22], [0.74, 3.75, 26.22], [0.93, 1.84, 26.22], [3.56, 8.68, 26.22], [0.7, 10.44, 26.22], [3.79, 3.6, 26.22], [3.81, 6.67, 26.23], [0.68, 13.52, 26.23], [5.39, 11.97, 26.37], [5.08, 5.13, 26.37], [5.22, 1.72, 27.58], [5.25, 8.56, 27.58], [2.31, 1.71, 27.76], [2.18, 8.55, 27.76], [2.18, 5.14, 28.1], [2.31, 11.98, 28.1], [5.25, 5.13, 28.29], [5.22, 11.97, 28.29], [5.09, 8.59, 29.56], [5.36, 1.74, 29.47], [0.64, 0.19, 29.64], [3.83, 7.0, 29.62], [3.77, 10.14, 29.66], [0.68, 3.26, 29.68], [3.56, 5.03, 29.65], [0.92, 11.87, 29.66], [0.77, 9.95, 29.66], [3.72, 3.09, 29.76], [0.88, 5.31, 29.63], [3.6, 12.14, 29.63], [3.76, 0.42, 29.79], [0.72, 7.22, 29.61], [2.01, 1.73, 29.67], [2.44, 8.56, 29.72], [5.24, 5.09, 31.07], [5.24, 11.96, 31.08], [2.16, 5.22, 31.16], [2.32, 12.09, 31.17], [5.44, 8.54, 31.61], [5.4, 1.72, 31.68], [2.05, 8.46, 31.68], [2.09, 1.64, 31.74], [5.39, 11.89, 33.02], [5.14, 5.05, 33.01], [3.78, 13.34, 33.1], [0.69, 6.45, 33.13], [0.77, 8.38, 33.29], [3.8, 1.54, 32.62], [0.81, 3.71, 33.12], [3.66, 10.54, 33.03], [3.78, 8.63, 32.57], [0.78, 1.79, 33.37], [3.68, 3.53, 33.01], [0.8, 10.4, 33.07], [0.65, 13.49, 33.14], [3.82, 6.65, 33.02], [2.43, 5.12, 33.11], [2.02, 11.98, 33.12], [2.38, 8.44, 34.29], [2.37, 1.59, 34.35], [5.1, 8.62, 34.21], [5.07, 1.76, 34.26], [5.06, 8.21, 52.71], [0.39, 6.5, 52.43], [2.56, 6.5, 51.47], [3.92, 8.21, 51.05], [5.2, 6.5, 50.44], [1.47, 6.5, 49.22], [3.15, 8.21, 49.18], [0.17, 8.21, 48.19], [4.44, 6.49, 48.07], [2.27, 6.51, 46.83], [0.96, 8.22, 46.35], [5.64, 6.51, 45.88], [3.47, 6.52, 44.63], [1.75, 8.23, 44.5], [4.74, 8.23, 43.54], [0.48, 6.52, 43.42], [2.64, 6.5, 42.17], [3.95, 8.22, 41.69], [5.26, 6.51, 41.22], [1.45, 6.45, 39.99], [3.14, 8.25, 39.86], [0.42, 8.32, 38.93], [4.45, 6.66, 38.7], [2.4, 6.3, 37.55], [1.59, 8.21, 37.28], [0.14, 7.1, 36.39], [4.01, 6.94, 35.48], [3.61, 8.63, 37.1], [5.06, 11.63, 52.71], [0.39, 9.92, 52.43], [2.56, 9.92, 51.47], [3.92, 11.63, 51.05], [5.2, 9.92, 50.44], [1.47, 9.93, 49.22], [3.15, 11.63, 49.18], [0.17, 11.64, 48.19], [4.44, 9.92, 48.07], [2.27, 9.93, 46.83], [0.96, 11.64, 46.35], [5.64, 9.93, 45.88], [3.47, 9.94, 44.63], [1.75, 11.65, 44.5], [4.74, 11.65, 43.54], [0.48, 9.94, 43.42], [2.64, 9.93, 42.17], [3.95, 11.64, 41.69], [5.26, 9.93, 41.22], [1.46, 9.94, 40.16], [3.14, 11.58, 39.84], [5.96, 11.74, 38.46], [4.57, 9.92, 38.83], [1.38, 10.07, 36.55], [0.85, 12.01, 36.6], [5.27, 11.74, 35.1], [3.56, 10.18, 35.42], [2.3, 12.09, 35.02], [5.06, 1.37, 52.71], [0.39, 13.34, 52.43], [2.56, 13.35, 51.47], [3.92, 1.37, 51.05], [5.2, 13.34, 50.44], [1.47, 13.35, 49.22], [3.15, 1.37, 49.18], [0.17, 1.37, 48.19], [4.44, 13.34, 48.07], [2.27, 13.35, 46.83], [0.96, 1.38, 46.35], [5.64, 13.35, 45.88], [3.47, 13.36, 44.63], [1.75, 1.39, 44.5], [4.74, 1.39, 43.54], [0.48, 13.36, 43.42], [2.64, 13.35, 42.17], [3.95, 1.38, 41.69], [5.26, 13.35, 41.22], [1.46, 13.29, 40.0], [3.14, 1.42, 39.86], [0.43, 1.47, 38.95], [4.47, 13.5, 38.71], [2.4, 13.11, 37.57], [1.6, 1.35, 37.3], [0.15, 0.25, 36.42], [4.01, 0.03, 35.51], [3.64, 1.74, 37.12], [5.06, 4.79, 52.71], [0.39, 3.08, 52.43], [2.56, 3.08, 51.47], [3.92, 4.79, 51.05], [5.2, 3.08, 50.44], [1.47, 3.08, 49.22], [3.15, 4.79, 49.18], [0.17, 4.79, 48.19], [4.44, 3.07, 48.07], [2.27, 3.09, 46.83], [0.96, 4.8, 46.35], [5.64, 3.08, 45.88], [3.47, 3.1, 44.63], [1.75, 4.81, 44.5], [4.74, 4.81, 43.54], [0.48, 3.1, 43.42], [2.64, 3.08, 42.17], [3.95, 4.8, 41.69], [5.26, 3.09, 41.22], [1.47, 3.11, 40.16], [3.13, 4.74, 39.83], [5.94, 4.91, 38.44], [4.57, 3.07, 38.85], [1.46, 3.25, 36.65], [0.85, 5.17, 36.58], [5.22, 4.91, 35.1], [3.59, 3.31, 35.48], [2.29, 5.25, 35.02]], "relaxed_positions_A": [[5.23, 12.0, 7.77], [5.25, 5.16, 7.77], [2.25, 12.0, 7.81], [2.23, 5.16, 7.81], [2.05, 1.74, 9.27], [2.44, 8.58, 9.26], [3.79, 7.15, 8.83], [0.7, 0.31, 8.83], [0.7, 3.18, 8.86], [3.79, 10.02, 8.86], [0.72, 11.84, 8.93], [3.76, 5.0, 8.93], [3.76, 3.04, 8.96], [0.72, 9.89, 8.96], [3.75, 12.17, 8.99], [0.73, 5.33, 8.99], [0.7, 7.28, 8.93], [3.78, 0.44, 8.93], [5.09, 8.58, 9.45], [5.39, 1.74, 9.44], [2.24, 12.02, 10.4], [2.25, 5.17, 10.4], [5.24, 11.98, 10.39], [5.23, 5.14, 10.39], [2.51, 1.6, 11.06], [1.98, 8.46, 11.06], [5.17, 1.68, 11.25], [5.3, 8.52, 11.25], [2.45, 5.07, 12.45], [2.04, 11.92, 12.45], [0.72, 6.39, 12.49], [3.77, 13.23, 12.49], [3.63, 1.47, 12.66], [0.86, 8.32, 12.66], [3.72, 10.56, 12.43], [0.76, 3.72, 12.44], [0.95, 1.76, 12.48], [3.54, 8.6, 12.48], [0.71, 10.39, 12.48], [3.78, 3.54, 12.48], [3.84, 6.62, 12.49], [0.64, 13.47, 12.49], [5.36, 11.9, 12.66], [5.11, 5.06, 12.66], [5.22, 1.72, 13.89], [5.25, 8.56, 13.89], [2.31, 1.71, 14.08], [2.18, 8.55, 14.08], [2.18, 5.14, 14.42], [2.31, 11.98, 14.42], [5.25, 5.13, 14.6], [5.22, 11.97, 14.6], [5.08, 8.56, 15.81], [5.39, 1.72, 15.81], [0.68, 0.17, 15.95], [3.81, 7.01, 15.95], [3.79, 10.09, 15.96], [0.7, 3.25, 15.96], [3.56, 5.0, 15.96], [0.93, 11.84, 15.96], [0.74, 9.93, 15.96], [3.75, 3.09, 15.96], [0.9, 5.28, 15.96], [3.59, 12.12, 15.96], [3.76, 0.36, 15.96], [0.73, 7.2, 15.96], [2.07, 1.71, 16.09], [2.42, 8.55, 16.09], [5.25, 5.13, 17.34], [5.23, 11.97, 17.34], [2.19, 5.13, 17.49], [2.3, 11.98, 17.49], [5.29, 8.55, 17.84], [5.19, 1.71, 17.84], [2.24, 8.56, 18.0], [2.25, 1.71, 18.0], [5.42, 11.97, 19.25], [5.06, 5.13, 19.25], [0.59, 8.4, 19.37], [3.89, 1.56, 19.37], [3.73, 13.33, 19.37], [0.76, 6.49, 19.37], [0.76, 3.75, 19.38], [3.73, 10.6, 19.38], [3.92, 8.68, 19.38], [0.57, 1.84, 19.38], [3.69, 3.6, 19.38], [0.8, 10.44, 19.38], [0.81, 13.52, 19.39], [3.68, 6.67, 19.39], [2.4, 5.13, 19.53], [2.09, 11.97, 19.53], [2.23, 8.56, 20.73], [2.26, 1.72, 20.73], [5.3, 8.55, 20.92], [5.17, 1.71, 20.92], [5.17, 11.98, 21.26], [5.3, 5.14, 21.26], [2.26, 11.97, 21.45], [2.23, 5.13, 21.45], [2.09, 1.72, 22.65], [2.4, 8.56, 22.65], [3.68, 7.01, 22.8], [0.81, 0.17, 22.8], [0.8, 3.25, 22.8], [3.69, 10.09, 22.8], [0.57, 11.84, 22.8], [3.92, 5.0, 22.8], [3.73, 3.09, 22.8], [0.76, 9.93, 22.8], [3.89, 12.12, 22.81], [0.59, 5.28, 22.81], [0.76, 7.2, 22.81], [3.73, 0.36, 22.81], [5.06, 8.55, 22.93], [5.42, 1.71, 22.93], [2.25, 11.97, 24.18], [2.24, 5.13, 24.18], [5.19, 11.98, 24.34], [5.29, 5.13, 24.34], [2.3, 1.71, 24.69], [2.19, 8.55, 24.69], [5.23, 1.71, 24.84], [5.25, 8.56, 24.84], [2.42, 5.13, 26.09], [2.07, 11.97, 26.09], [0.73, 6.49, 26.22], [3.76, 13.33, 26.22], [3.59, 1.56, 26.22], [0.9, 8.4, 26.22], [3.75, 10.6, 26.22], [0.74, 3.75, 26.22], [0.93, 1.84, 26.22], [3.56, 8.68, 26.22], [0.7, 10.44, 26.22], [3.79, 3.6, 26.22], [3.81, 6.67, 26.23], [0.68, 13.52, 26.23], [5.39, 11.97, 26.37], [5.08, 5.13, 26.37], [5.22, 1.72, 27.58], [5.25, 8.56, 27.58], [2.31, 1.71, 27.76], [2.18, 8.55, 27.76], [2.18, 5.14, 28.1], [2.31, 11.98, 28.1], [5.25, 5.13, 28.29], [5.22, 11.97, 28.29], [5.06, 8.56, 29.58], [5.37, 1.72, 29.48], [0.67, 0.18, 29.64], [3.81, 6.96, 29.63], [3.79, 10.15, 29.64], [0.69, 3.24, 29.68], [3.57, 5.03, 29.63], [0.91, 11.84, 29.64], [0.74, 9.94, 29.67], [3.75, 3.06, 29.75], [0.89, 5.29, 29.64], [3.6, 12.09, 29.65], [3.77, 0.39, 29.78], [0.72, 7.18, 29.63], [2.06, 1.72, 29.7], [2.43, 8.55, 29.74], [5.23, 5.09, 31.08], [5.25, 11.95, 31.08], [2.18, 5.16, 31.16], [2.3, 12.07, 31.17], [5.46, 8.53, 31.64], [5.42, 1.71, 31.69], [2.03, 8.47, 31.7], [2.08, 1.64, 31.74], [5.38, 11.9, 33.02], [5.14, 5.06, 33.0], [3.76, 13.33, 33.11], [0.71, 6.46, 33.13], [0.74, 8.38, 33.33], [3.8, 1.54, 32.65], [0.8, 3.73, 33.12], [3.66, 10.53, 33.05], [3.77, 8.63, 32.57], [0.77, 1.8, 33.38], [3.68, 3.55, 33.05], [0.77, 10.4, 33.11], [0.65, 13.47, 33.17], [3.8, 6.65, 33.05], [2.4, 5.13, 33.11], [2.01, 11.97, 33.11], [2.34, 8.43, 34.36], [2.37, 1.57, 34.38], [5.1, 8.61, 34.27], [5.06, 1.75, 34.3], [5.14, 8.22, 52.71], [0.47, 6.51, 52.44], [2.64, 6.52, 51.48], [4.01, 8.23, 51.06], [5.28, 6.51, 50.44], [1.55, 6.52, 49.23], [3.23, 8.23, 49.19], [0.25, 8.23, 48.19], [4.52, 6.51, 48.08], [2.35, 6.53, 46.83], [1.04, 8.23, 46.36], [5.72, 6.52, 45.88], [3.55, 6.53, 44.63], [1.83, 8.24, 44.51], [4.83, 8.24, 43.55], [0.56, 6.53, 43.42], [2.72, 6.52, 42.17], [4.04, 8.23, 41.7], [5.35, 6.52, 41.22], [1.52, 6.45, 39.93], [3.23, 8.26, 39.87], [0.49, 8.33, 38.95], [4.52, 6.69, 38.66], [2.43, 6.3, 37.53], [1.6, 8.21, 37.25], [0.1, 7.08, 36.48], [4.0, 6.95, 35.48], [3.62, 8.66, 37.14], [5.14, 11.64, 52.71], [0.47, 9.93, 52.44], [2.64, 9.94, 51.48], [4.01, 11.65, 51.06], [5.28, 9.94, 50.44], [1.55, 9.94, 49.23], [3.23, 11.65, 49.19], [0.25, 11.65, 48.19], [4.52, 9.93, 48.08], [2.35, 9.95, 46.83], [1.04, 11.65, 46.36], [5.72, 9.94, 45.88], [3.55, 9.96, 44.63], [1.83, 11.66, 44.51], [4.83, 11.66, 43.55], [0.56, 9.96, 43.42], [2.72, 9.94, 42.17], [4.04, 11.65, 41.7], [5.35, 9.95, 41.22], [1.54, 9.97, 40.11], [3.22, 11.6, 39.84], [6.06, 11.76, 38.52], [4.65, 9.93, 38.82], [1.38, 10.08, 36.62], [0.84, 12.01, 36.59], [5.25, 11.76, 35.14], [3.56, 10.17, 35.42], [2.27, 12.08, 35.05], [5.14, 1.38, 52.71], [0.47, 13.36, 52.44], [2.64, 13.36, 51.48], [4.01, 1.38, 51.06], [5.28, 13.36, 50.44], [1.55, 13.36, 49.23], [3.23, 1.38, 49.19], [0.25, 1.39, 48.19], [4.52, 13.35, 48.08], [2.35, 13.37, 46.83], [1.04, 1.39, 46.36], [5.72, 13.36, 45.88], [3.55, 13.38, 44.63], [1.83, 1.4, 44.51], [4.83, 1.4, 43.55], [0.56, 13.38, 43.42], [2.72, 13.36, 42.17], [4.04, 1.39, 41.7], [5.35, 13.37, 41.22], [1.52, 13.3, 39.94], [3.22, 1.42, 39.88], [0.49, 1.51, 38.96], [4.52, 13.53, 38.68], [2.42, 13.17, 37.53], [1.57, 1.38, 37.25], [0.05, 0.22, 36.55], [3.97, 0.03, 35.5], [3.58, 1.86, 37.17], [5.14, 4.8, 52.71], [0.47, 3.09, 52.44], [2.64, 3.09, 51.48], [4.01, 4.8, 51.06], [5.28, 3.09, 50.44], [1.55, 3.1, 49.23], [3.23, 4.8, 49.19], [0.25, 4.81, 48.19], [4.52, 3.09, 48.08], [2.35, 3.1, 46.83], [1.04, 4.81, 46.36], [5.72, 3.1, 45.88], [3.55, 3.11, 44.63], [1.83, 4.82, 44.51], [4.83, 4.82, 43.55], [0.56, 3.11, 43.42], [2.72, 3.1, 42.17], [4.04, 4.81, 41.7], [5.35, 3.1, 41.22], [1.55, 3.12, 40.14], [3.22, 4.76, 39.85], [6.05, 4.91, 38.47], [4.66, 3.09, 38.83], [1.27, 3.2, 36.49], [0.84, 5.16, 36.55], [5.21, 4.94, 35.11], [3.58, 3.3, 35.45], [2.3, 5.24, 35.04]], "largest_force_eV_per_A": 0.016}, "notes_on_the_results": {"warnings": ["Alone, the slab of NbO₂ has states deep in its gap, as a face that isn't fully reconstructed does. Its bare levels, the dipole and the work may therefore be far from a real surface's, and so may the line-up where the crystals hardly bond.", "The slab of Ca₂SnO₄ carries a field, by which its levels are put 0.47 eV lower at the interface than in its middle. The values are less sure for that.", "In the slab of Ca₂SnO₄, the elements' potentials have shifted from the bulk's by amounts that differ by 0.31 eV, and their mean places its edges.", "The joined cell has next to no gap in r²SCAN, so the offsets depend on how the states there are filled.", "The joined cell has rearranged, moving an atom of O in Ca₂SnO₄ by 2.7 Å, and another search could end elsewhere."]}, "run_times": ["structure search with the learned potential PET-MAD and D3 (304 atoms): 864 s on 16 vCPUs (Intel Xeon).", "r²SCAN+rVV10 potentials and edges of a bulk crystal in our DFT code, 2 runs (14 to 48 atoms): 17 to 22 s each on 16 vCPUs (AMD EPYC, Intel Xeon).", "HSE06 band edges of a bulk crystal in our DFT code (48 atoms): 22 s on 60 vCPUs (AMD EPYC).", "HSE06 band edges of a bulk crystal in our DFT code (14 atoms): 13 s on 16 vCPUs (AMD EPYC).", "r²SCAN+rVV10 relaxation of a slab in our DFT code, 3 runs (304 atoms): 2,314 to 2,858 s each on 60 vCPUs (Intel Xeon).", "r²SCAN+rVV10 single point of a slab in our DFT code, 3 runs (304 atoms): 382 to 405 s each on 60 vCPUs (Intel Xeon).", "r²SCAN+rVV10 relaxation of a slab in our DFT code, 4 runs (112 to 192 atoms): 187 to 2,437 s each on 16 vCPUs (Intel Xeon).", "r²SCAN+rVV10 single point of a slab in our DFT code, 4 runs (112 to 192 atoms): 78 to 343 s each on 16 vCPUs (Intel Xeon)."]}